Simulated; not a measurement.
{"subject": "Diffusion of the O vacancy, at charge +2, along the (210) twin boundary of HfO2 (monoclinic)", "series": ["Vacancies, alone or with a guest, diffusing along the (210) twin boundary of HfO2 (monoclinic), in which the moving element or its charge changes", "Diffusion of the O vacancy, at charge +2, along grain boundaries of HfO2 (monoclinic), in which the boundary changes"], "method": "Plane-wave PAW r²SCAN, at a cutoff of 540 eV, with no spin–orbit coupling, zero-point energy, tunnelling or entropy. The periodic cell has 312 sites and one defect, 10.6 Å from its images. Its size is fixed, as are the atoms at its second boundary, 16.1 Å away on one side and 13.5 Å on the other side. The perfect crystal's cell has 240 sites, and meshes that are about as dense. A learned potential proposed the defect's forms and the hops between them, some of several atoms at once, within about 4.5 Å of the boundary. An optimiser of ours then relaxed on r²SCAN's forces the forms that might be lowest, and the forms and saddles of the lowest routes, aiming at 0.03 eV/Å, on 2 k-points and with a Gaussian smearing of 0.01 eV. Those runs had no spin. Hops in which atoms pass from site to site in a ring round the cell were left out. Each relaxed hop was traced from end to end, in steps that move no atom by more than about 0.7 Å, so a short one may have no points but its ends and its top. No frequencies were calculated. Each energy is a single point on 2 k-points, with a search for lower electronic states, extrapolated from a smearing of 0.01 eV. In the hybrids that search is the program's lighter one. The other methods are such single points on r²SCAN's deciding structures, on 2 k-points, scaled to their own volume of HfO2: HSE06 (510 eV, lengths × 1), DD-PBE0 (510 eV, lengths × 1.001) and PBEsol (510 eV, lengths × 0.9974). Lengths, charges and moments are r²SCAN's. DD-PBE0 is a dielectric-dependent hybrid, whose share of exact exchange, 0.22, is one over r²SCAN's electronic permittivity of the host. The cell's charge is fixed, on a uniform background, with no correction for its images. Levels are means over the k-points, counted from the perfect crystal's valence edge. One with little share near the defect is the host's. The cell's charge bends the bands, and so shifts them by tenths of an eV or more. A route is a chain of hops that carries the defect on without end, at least partly along the named direction, and its migration barrier is its highest point over that defect's lowest form. Of the host's atoms only O was sent from site to site, so forms and routes with antisites weren't sought, though any that turned up count. They could raise or lower the barrier. The clean boundary has the crystal's composition, and a strongly bound defect may mean that a real one doesn't. Each migration barrier counts from the lowest state in its own cell, so where the boundary binds the mover it can have a higher one than the crystal and still carry more.", "known_errors": "In random cases with a gap, a second search, twice as hard and on another potential, changed the easiest direction's value by 0.14 eV on average (10% of the mean value), and by over 0.1 eV in 2 of 12, and the other direction's by 0.05 eV on average (3% of the mean value), and by over 0.1 eV in 1 of 10. In tests, mostly of metals' grain boundaries, a new search in a cell of about twice the area changed the easiest direction's value by 0.15 eV on average (8% of the mean value), and by over 0.1 eV in 7 of 12, and the other direction's by 0.13 eV on average (6% of the mean value), and by over 0.1 eV in 3 of 11. One ordered boundary or interface at 0 K isn't a real one, which is more disordered and has many routes.", "lab_check": "This sort missed its lab check, of migration barriers in oxides. The mean error of r²SCAN was 2.69 eV for 6 measured activation energies, none in HfO₂ (75% of their size, with all of ours too low). Differences between movers in one oxide were off by 2.33 eV, or 166% of their measured size. A measured one can include the cost of forming the defect, which a migration barrier doesn't.", "clean_boundary": {"method": "r²SCAN", "crystal": "monoclinic", "disorientation_deg": 128.09, "energy_J_m2": 1.608, "excess_volume_A": 0.07, "roomiest_hole_radius_A": 2.1, "roomiest_hole_radius_in_the_bulk_A": 2.03, "repeat_in_coincidence_cells": 1, "found_by": "A search of 2,432 trials on interatomic potentials, ranked by the learned PET-MAD, varied the grains' slide, the boundary's number of atoms and its repeat, at the crystal's composition. r²SCAN relaxed the lowest candidates, and this is the lowest of those that ended soundly, or the simplest that ties with it. Another form lies within 3% of its energy.", "electron's_potential_in_the_upper_grain_over_the_lower_eV": -0.29}, "gap_of_the_perfect_crystal_eV": {"r²SCAN": 4.59, "HSE06": 5.68, "DD-PBE0": 6.15, "PBEsol": 4.0}, "doubts": ["Some of these results are doubtful; see the notes after them."], "in_the_perfect_crystal": [{"defect": "the O vacancy", "searched": {"PET-MAD": {"starts": 10, "forms": 2, "paths": 21}, "r²SCAN": {"forms": 2, "paths": 1, "further_tops_looked_at": 1}}, "forms": [{"form": "A", "emptiest_O_site_before_it_was_emptied": {"neighbours_A": {"Hf": [2.04, 2.05, 2.14]}, "next_atom_beyond_those_A": 2.53, "Voronoi_volume_A3": 13.2}, "nearest_atom_to_that_site_now_A": 2.16, "levels": {"r²SCAN": {"highest_filled": {"eV": 0.01, "share_near_the_defect": 0.02}, "lowest_empty": {"eV": 3.97, "share_near_the_defect": 0.82}}, "HSE06": {"highest_filled": {"eV": 0.01, "share_near_the_defect": 0.02}, "lowest_empty": {"eV": 5.03, "share_near_the_defect": 0.83}}}, "over_the_lowest_form_eV": {"r²SCAN": 0.0}}, {"form": "B", "emptiest_O_site_before_it_was_emptied": {"neighbours_A": {"Hf": [2.14, 2.16, 2.24, 2.25]}, "next_atom_beyond_those_A": 2.53, "Voronoi_volume_A3": 12.2}, "nearest_atom_to_that_site_now_A": 2.18, "levels": {"r²SCAN": {"highest_filled": {"eV": 0.01, "share_near_the_defect": 0.02}, "lowest_empty": {"eV": 3.8, "share_near_the_defect": 0.83}}}, "over_the_lowest_form_eV": {"r²SCAN": 0.64}}], "main_hops": [{"hop": 1, "between_forms": ["A", "A"], "atoms_that_move_A": [["O", 2.44]], "O_at_the_top": {"neighbours_A": {"Hf": [2.06, 2.24]}, "next_atom_beyond_those_A": 2.54, "Voronoi_volume_A3": 15.1, "Bader_charge_e": -1.39}, "levels": {"r²SCAN": {"highest_filled": {"eV": 0.0, "share_near_the_defect": 0.03}, "lowest_empty": {"eV": 4.22, "share_near_the_defect": 0.81}}, "HSE06": {"highest_filled": {"eV": 0.01, "share_near_the_defect": 0.03}, "lowest_empty": {"eV": 5.26, "share_near_the_defect": 0.81}}}, "top_over_its_two_ends_eV": {"r²SCAN": [0.81, 0.81]}, "top_over_the_lowest_form_eV": {"r²SCAN": 0.81}}], "lowest_route_in_any_direction": {"hops_in_a_repeat": 2, "repeat_A": 5.29, "highest_hop": 1, "migration_barrier_eV": {"r²SCAN": 0.81, "HSE06": 0.84, "DD-PBE0": 0.83, "PBEsol": 0.77}}}], "at_the_boundary": [{"defect": "the O vacancy", "searched": {"PET-MAD": {"starts": 64, "forms": 28, "paths": 190}, "r²SCAN": {"forms": 20, "paths": 8, "further_tops_looked_at": 3}}, "forms": [{"form": "A", "emptiest_O_site_before_it_was_emptied": {"height_A": 1.19, "neighbours_A": {"Hf": [2.11, 2.11, 2.22], "O": [2.42, 2.48]}, "next_atom_beyond_those_A": 2.77, "Voronoi_volume_A3": 13.3}, "nearest_atom_to_that_site_now_A": 1.78, "levels": {"r²SCAN": {"highest_filled": {"eV": 0.23, "share_near_the_defect": 0.0}, "lowest_empty": {"eV": 4.22, "share_near_the_defect": 0.17}}, "HSE06": {"highest_filled": {"eV": 0.25, "share_near_the_defect": 0.0}, "lowest_empty": {"eV": 5.26, "share_near_the_defect": 0.18}}}, "over_the_lowest_form_eV": {"r²SCAN": 0.0}}, {"form": "B", "emptiest_O_site_before_it_was_emptied": {"height_A": 1.19, "neighbours_A": {"Hf": [2.11, 2.11, 2.22], "O": [2.42, 2.48]}, "next_atom_beyond_those_A": 2.77, "Voronoi_volume_A3": 13.3}, "nearest_atom_to_that_site_now_A": 1.94, "levels": {"r²SCAN": {"highest_filled": {"eV": 0.19, "share_near_the_defect": 0.0}, "lowest_empty": {"eV": 4.22, "share_near_the_defect": 0.2}}}, "over_the_lowest_form_eV": {"r²SCAN": 0.07}}, {"form": "C", "emptiest_O_site_before_it_was_emptied": {"height_A": 3.59, "neighbours_A": {"Hf": [2.05, 2.09, 2.12]}, "next_atom_beyond_those_A": 2.49, "Voronoi_volume_A3": 12.2}, "nearest_atom_to_that_site_now_A": 2.13, "levels": {"r²SCAN": {"highest_filled": {"eV": 0.2, "share_near_the_defect": 0.0}, "lowest_empty": {"eV": 4.28, "share_near_the_defect": 0.6}}}, "over_the_lowest_form_eV": {"r²SCAN": 0.1}}, {"form": "D", "emptiest_O_site_before_it_was_emptied": {"height_A": 3.59, "neighbours_A": {"Hf": [2.05, 2.09, 2.12]}, "next_atom_beyond_those_A": 2.49, "Voronoi_volume_A3": 12.2}, "nearest_atom_to_that_site_now_A": 2.12, "levels": {"r²SCAN": {"highest_filled": {"eV": 0.19, "share_near_the_defect": 0.0}, "lowest_empty": {"eV": 4.26, "share_near_the_defect": 0.65}}}, "over_the_lowest_form_eV": {"r²SCAN": 0.17}}, {"form": "E", "emptiest_O_site_before_it_was_emptied": {"height_A": 2.77, "neighbours_A": {"Hf": [2.05, 2.13, 2.16]}, "next_atom_beyond_those_A": 2.47, "Voronoi_volume_A3": 13.0}, "nearest_atom_to_that_site_now_A": 2.16, "levels": {"r²SCAN": {"highest_filled": {"eV": 0.23, "share_near_the_defect": 0.0}, "lowest_empty": {"eV": 4.26, "share_near_the_defect": 0.39}}}, "over_the_lowest_form_eV": {"r²SCAN": 0.26}}, {"form": "F", "emptiest_O_site_before_it_was_emptied": {"height_A": 3.68, "neighbours_A": {"Hf": [2.03, 2.08, 2.1]}, "next_atom_beyond_those_A": 2.53, "Voronoi_volume_A3": 12.9}, "nearest_atom_to_that_site_now_A": 2.1, "levels": {"r²SCAN": {"highest_filled": {"eV": 0.21, "share_near_the_defect": 0.0}, "lowest_empty": {"eV": 4.15, "share_near_the_defect": 0.72}}}, "over_the_lowest_form_eV": {"r²SCAN": 0.48}}, {"form": "G", "emptiest_O_site_before_it_was_emptied": {"height_A": 1.4, "neighbours_A": {"Hf": [2.12, 2.32, 2.33, 2.4], "O": [2.62, 2.65, 2.69, 2.7, 2.72]}, "next_atom_beyond_those_A": 2.85, "Voronoi_volume_A3": 13.0}, "nearest_atom_to_that_site_now_A": 1.75, "host_atoms_well_off_their_sites": 1, "levels": {"r²SCAN": {"highest_filled": {"eV": 0.2, "share_near_the_defect": 0.0}, "lowest_empty": {"eV": 4.21, "share_near_the_defect": 0.65}}}, "over_the_lowest_form_eV": {"r²SCAN": 0.59}}, {"form": "H", "emptiest_O_site_before_it_was_emptied": {"height_A": 3.55, "neighbours_A": {"Hf": [2.02, 2.08, 2.13]}, "next_atom_beyond_those_A": 2.52, "Voronoi_volume_A3": 12.9}, "nearest_atom_to_that_site_now_A": 2.12, "levels": {"r²SCAN": {"highest_filled": {"eV": 0.19, "share_near_the_defect": 0.0}, "lowest_empty": {"eV": 4.17, "share_near_the_defect": 0.66}}}, "over_the_lowest_form_eV": {"r²SCAN": 0.64}}, {"form": "I", "emptiest_O_site_before_it_was_emptied": {"height_A": 3.21, "neighbours_A": {"Hf": [2.05, 2.06, 2.09]}, "next_atom_beyond_those_A": 2.48, "Voronoi_volume_A3": 12.4}, "nearest_atom_to_that_site_now_A": 2.08, "levels": {"r²SCAN": {"highest_filled": {"eV": 0.26, "share_near_the_defect": 0.0}, "lowest_empty": {"eV": 4.06, "share_near_the_defect": 0.64}}}, "over_the_lowest_form_eV": {"r²SCAN": 0.75}}, {"form": "J", "emptiest_O_site_before_it_was_emptied": {"height_A": 1.26, "neighbours_A": {"Hf": [1.97, 2.05, 2.12]}, "next_atom_beyond_those_A": 2.56, "Voronoi_volume_A3": 12.1}, "nearest_atom_to_that_site_now_A": 2.02, "levels": {"r²SCAN": {"highest_filled": {"eV": 0.22, "share_near_the_defect": 0.0}, "lowest_empty": {"eV": 4.03, "share_near_the_defect": 0.57}}}, "over_the_lowest_form_eV": {"r²SCAN": 0.75}}, {"form": "K", "emptiest_O_site_before_it_was_emptied": {"height_A": 1.56, "neighbours_A": {"Hf": [2.02, 2.14, 2.2]}, "next_atom_beyond_those_A": 2.53, "Voronoi_volume_A3": 13.1}, "nearest_atom_to_that_site_now_A": 2.16, "levels": {"r²SCAN": {"highest_filled": {"eV": 0.18, "share_near_the_defect": 0.0}, "lowest_empty": {"eV": 4.22, "share_near_the_defect": 0.66}}}, "over_the_lowest_form_eV": {"r²SCAN": 0.93}}, {"form": "L", "emptiest_O_site_before_it_was_emptied": {"height_A": 2.97, "neighbours_A": {"Hf": [2.18, 2.18, 2.28, 2.29]}, "next_atom_beyond_those_A": 2.56, "Voronoi_volume_A3": 13.2}, "nearest_atom_to_that_site_now_A": 1.79, "host_atoms_well_off_their_sites": 1, "levels": {"r²SCAN": {"highest_filled": {"eV": 0.19, "share_near_the_defect": 0.0}, "lowest_empty": {"eV": 4.33, "share_near_the_defect": 0.39}}}, "over_the_lowest_form_eV": {"r²SCAN": 1.05}}], "main_hops": [{"hop": 1, "between_forms": ["A", "B"], "atoms_that_move_A": [["Hf", 0.59]], "Hf_at_the_top": {"height_A": 1.32, "neighbours_A": {"O": [2.01, 2.11, 2.14, 2.15, 2.17, 2.22]}, "next_atom_beyond_those_A": 2.65, "Voronoi_volume_A3": 9.6, "Bader_charge_e": 2.74}, "levels": {"r²SCAN": {"highest_filled": {"eV": 0.21, "share_near_the_defect": 0.0}, "lowest_empty": {"eV": 4.22, "share_near_the_defect": 0.19}}}, "top_over_its_two_ends_eV": {"r²SCAN": [0.15, 0.08]}, "top_over_the_lowest_form_eV": {"r²SCAN": 0.15}}, {"hop": 2, "between_forms": ["B", "C"], "atoms_that_move_A": [["O", 2.32], ["O", 1.89]], "O_at_the_top": {"height_A": 1.03, "neighbours_A": {"Hf": [2.02, 2.03]}, "next_atom_beyond_those_A": 2.48, "Voronoi_volume_A3": 14.3, "Bader_charge_e": -1.33}, "levels": {"r²SCAN": {"highest_filled": {"eV": 0.2, "share_near_the_defect": 0.0}, "lowest_empty": {"eV": 4.11, "share_near_the_defect": 0.72}}}, "top_over_its_two_ends_eV": {"r²SCAN": [0.86, 0.83]}, "top_over_the_lowest_form_eV": {"r²SCAN": 0.93}}, {"hop": 3, "between_forms": ["A", "C"], "atoms_that_move_A": [["O", 2.48], ["O", 2.05], ["O", 1.76]], "O_at_the_top": {"height_A": 0.74, "neighbours_A": {"Hf": [2.07, 2.11, 2.17]}, "next_atom_beyond_those_A": 2.45, "Voronoi_volume_A3": 12.8, "Bader_charge_e": -1.34}, "levels": {"r²SCAN": {"highest_filled": {"eV": 0.2, "share_near_the_defect": 0.0}, "lowest_empty": {"eV": 4.04, "share_near_the_defect": 0.8}}, "HSE06": {"highest_filled": {"eV": 0.2, "share_near_the_defect": 0.0}, "lowest_empty": {"eV": 5.08, "share_near_the_defect": 0.81}}}, "top_over_its_two_ends_eV": {"r²SCAN": [1.02, 0.92]}, "top_over_the_lowest_form_eV": {"r²SCAN": 1.02}}, {"hop": 4, "between_forms": ["K", "J"], "atoms_that_move_A": [["O", 2.43]], "O_at_the_top": {"height_A": 1.03, "neighbours_A": {"Hf": [1.98, 2.04]}, "next_atom_beyond_those_A": 2.5, "Voronoi_volume_A3": 14.7, "Bader_charge_e": -1.32}, "levels": {"r²SCAN": {"highest_filled": {"eV": 0.19, "share_near_the_defect": 0.0}, "lowest_empty": {"eV": 4.34, "share_near_the_defect": 0.63}}}, "top_over_its_two_ends_eV": {"r²SCAN": [0.37, 0.55]}, "top_over_the_lowest_form_eV": {"r²SCAN": 1.3}}, {"hop": 5, "between_forms": ["A", "I"], "atoms_that_move_A": [["O", 2.3], ["O", 2.09]], "O_at_the_top": {"height_A": 2.0, "neighbours_A": {"Hf": [2.0, 2.22]}, "next_atom_beyond_those_A": 2.52, "Voronoi_volume_A3": 13.4, "Bader_charge_e": -1.35}, "levels": {"r²SCAN": {"highest_filled": {"eV": 0.22, "share_near_the_defect": 0.0}, "lowest_empty": {"eV": 4.25, "share_near_the_defect": 0.57}}}, "top_over_its_two_ends_eV": {"r²SCAN": [1.39, 0.64]}, "top_over_the_lowest_form_eV": {"r²SCAN": 1.39}}, {"hop": 6, "between_forms": ["A", "L"], "atoms_that_move_A": [["O", 2.28], ["O", 1.8], ["O", 0.85]], "O_at_the_top": {"height_A": 1.81, "neighbours_A": {"Hf": [1.97, 1.97]}, "next_atom_beyond_those_A": 2.64, "Voronoi_volume_A3": 14.9, "Bader_charge_e": -1.35}, "levels": {"r²SCAN": {"highest_filled": {"eV": 0.2, "share_near_the_defect": 0.0}, "lowest_empty": {"eV": 4.28, "share_near_the_defect": 0.42}}}, "top_over_its_two_ends_eV": {"r²SCAN": [1.46, 0.41]}, "top_over_the_lowest_form_eV": {"r²SCAN": 1.46}}, {"hop": 7, "between_forms": ["I", "J"], "atoms_that_move_A": [["O", 2.35], ["O", 2.35]], "O_at_the_top": {"height_A": 2.06, "neighbours_A": {"Hf": [1.99, 2.27]}, "next_atom_beyond_those_A": 2.54, "Voronoi_volume_A3": 13.7, "Bader_charge_e": -1.36}, "levels": {"r²SCAN": {"highest_filled": {"eV": 0.23, "share_near_the_defect": 0.0}, "lowest_empty": {"eV": 4.23, "share_near_the_defect": 0.5}}, "HSE06": {"highest_filled": {"eV": 0.26, "share_near_the_defect": 0.0}, "lowest_empty": {"eV": 5.3, "share_near_the_defect": 0.49}}}, "top_over_its_two_ends_eV": {"r²SCAN": [1.04, 1.04]}, "top_over_the_lowest_form_eV": {"r²SCAN": 1.79}}], "lowest_route_along_[001]": {"hops_in_a_repeat": 3, "repeat_A": {"[001]": 5.3, "normal to [001]": 0.0}, "highest_hop": 3, "migration_barrier_eV": {"r²SCAN": 1.02, "HSE06": 1.02, "DD-PBE0": 1.01, "PBEsol": 0.95}}, "lowest_route_along_the_normal_to_[001]": {"hops_in_a_repeat": 5, "repeat_A": {"[001]": 0.84, "normal to [001]": 11.53}, "highest_hop": 7, "migration_barrier_eV": {"r²SCAN": 1.79, "HSE06": 1.83, "DD-PBE0": 1.82, "PBEsol": 1.64}}}], "result": {"in the perfect crystal": {"migration_barrier_eV": {"r²SCAN": 0.81, "HSE06": 0.84, "DD-PBE0": 0.83, "PBEsol": 0.77}}, "along [001]": {"migration_barrier_eV": {"r²SCAN": 1.02, "HSE06": 1.02, "DD-PBE0": 1.01, "PBEsol": 0.95}}, "along the normal to [001]": {"migration_barrier_eV": {"r²SCAN": 1.79, "HSE06": 1.83, "DD-PBE0": 1.82, "PBEsol": 1.64}}, "easiest_direction_less_the_perfect_crystal_eV": {"r²SCAN": 0.21, "HSE06": 0.18, "DD-PBE0": 0.18, "PBEsol": 0.18}, "agreement": "The methods agree on the sign. In r²SCAN, HSE06, DD-PBE0 and PBEsol the migration barrier is higher along the boundary. They span 0.03 eV, or 14% of the largest. A charged cell gives no segregation energy, so this doesn't say whether the boundary carries more or less than the crystal. A barrier can be higher only because the defect is bound.", "log10_rates": {"about": "The common logarithm of (kT/h) exp(−E/kT), per second, with that migration barrier as E. The prefactor is assumed, and entropies and correlation are left out, so it may be off by a few powers of ten. It's for a defect that is already there.", "at_400_C": {"easiest direction": {"r²SCAN": 5.5, "HSE06": 5.5, "DD-PBE0": 5.6, "PBEsol": 6.0, "spread": 0.5}, "perfect crystal": {"r²SCAN": 7.1, "HSE06": 6.9, "DD-PBE0": 6.9, "PBEsol": 7.4, "spread": 0.5}}, "at_1000_C": {"easiest direction": {"r²SCAN": 9.4, "HSE06": 9.4, "DD-PBE0": 9.4, "PBEsol": 9.7, "spread": 0.3}, "perfect crystal": {"r²SCAN": 10.2, "HSE06": 10.1, "DD-PBE0": 10.1, "PBEsol": 10.4, "spread": 0.3}}}}, "structures": {"of": "the O vacancy, at the boundary, relaxed in r²SCAN", "cell_A": [[10.5898, 0.0, 0.0], [4.4535, 11.5256, 0.0], [-1.4613, 3.6388, 29.6094]], "boundary_at_z_A": 14.8, "symbols": "Hf Hf Hf Hf Hf Hf Hf Hf Hf Hf Hf Hf O O O O O O O O O O O O O O O O O O O O O O O O O O O O O O O O Hf Hf Hf Hf Hf Hf Hf Hf Hf Hf Hf Hf Hf Hf Hf Hf Hf Hf Hf Hf Hf Hf Hf Hf Hf Hf Hf Hf Hf Hf Hf Hf Hf Hf Hf Hf Hf Hf Hf Hf Hf Hf Hf Hf Hf Hf Hf Hf Hf Hf Hf Hf Hf Hf Hf Hf Hf Hf Hf Hf Hf Hf Hf Hf Hf Hf Hf Hf Hf Hf Hf Hf Hf Hf Hf Hf Hf Hf Hf Hf Hf Hf Hf Hf Hf Hf Hf Hf Hf Hf Hf Hf O O O O O O O O O O O O O O O O O O O O O O O O O O O O O O O O O O O O O O O O O O O O O O O O O O O O O O O O O O O O O O O O O O O O O O O O O O O O O O O O O O O O O O O O O O O O O O O O O O O O O O O O O O O O O O O O O O O O O O O O O O O O O O O O O O O O O O O O O O O O O O O O O O O O O O O O O O O O O O O O O O O O O O O O O O O O O O O", "lowest_form_A": [[1.26, 5.2, 27.6], [0.44, 13.31, 27.83], [3.58, 7.65, 27.88], [-1.82, 10.93, 28.23], [2.91, 14.78, 29.3], [0.85, 9.02, 29.33], [6.56, 5.2, 27.6], [5.74, 13.31, 27.83], [8.88, 7.65, 27.88], [3.48, 10.93, 28.23], [8.2, 14.78, 29.3], [6.14, 9.02, 29.33], [3.61, 0.96, 0.06], [0.95, 1.27, 0.22], [4.02, 6.54, 0.29], [-0.8, 12.08, 26.71], [3.03, 6.0, 26.89], [1.89, 12.15, 26.93], [0.27, 6.89, 27.14], [1.88, 14.74, 27.4], [2.12, 9.15, 27.52], [-0.56, 9.35, 27.58], [0.02, 3.46, 27.64], [-1.38, 12.91, 29.04], [2.14, 7.18, 29.25], [-0.1, 10.9, 29.46], [-0.64, 7.63, 29.53], [1.34, 13.28, 29.56], [8.91, 0.96, 0.06], [6.24, 1.27, 0.22], [9.32, 6.54, 0.29], [4.5, 12.08, 26.71], [8.33, 6.0, 26.89], [7.19, 12.15, 26.93], [5.56, 6.89, 27.14], [7.17, 14.74, 27.4], [7.42, 9.15, 27.52], [4.74, 9.35, 27.58], [5.32, 3.46, 27.64], [3.92, 12.91, 29.04], [7.44, 7.18, 29.25], [5.2, 10.9, 29.46], [4.65, 7.63, 29.53], [6.63, 13.28, 29.56], [4.91, 2.7, 1.09], [1.31, 8.98, 1.24], [2.25, 0.79, 1.92], [3.97, 6.28, 2.41], [3.95, 9.64, 3.28], [1.31, 4.35, 3.35], [1.36, 7.68, 4.28], [3.91, 1.63, 4.68], [4.01, 4.95, 5.55], [0.44, 11.23, 5.59], [1.34, 2.99, 6.49], [3.11, 8.5, 6.94], [3.17, 11.8, 7.83], [0.45, 6.56, 7.89], [0.54, 9.88, 8.77], [3.09, 3.84, 9.15], [3.16, 7.17, 10.11], [0.47, 1.86, 10.14], [0.52, 5.22, 11.07], [2.23, 10.75, 11.5], [3.1, 2.39, 12.07], [-0.49, 8.81, 12.33], [2.0, 6.46, 13.79], [-0.68, 11.88, 13.75], [-0.48, 4.28, 14.87], [-0.71, 7.59, 15.25], [1.75, 13.37, 15.26], [1.73, 9.98, 15.53], [-1.04, 12.95, 17.11], [2.31, 6.51, 17.17], [2.39, 3.44, 18.04], [-0.17, 9.37, 18.31], [2.44, 11.29, 19.22], [-0.27, 6.0, 19.25], [2.38, 7.98, 20.23], [-0.2, 14.03, 20.71], [-0.3, 10.7, 21.46], [3.31, 4.46, 21.64], [2.37, 12.66, 22.39], [0.62, 7.18, 22.88], [3.28, 9.16, 23.85], [0.58, 3.88, 23.88], [3.16, 5.78, 24.8], [0.64, 11.72, 25.06], [0.66, 8.65, 25.91], [3.2, 13.72, 26.02], [10.21, 2.7, 1.09], [6.61, 8.98, 1.24], [7.54, 0.79, 1.92], [9.26, 6.28, 2.41], [9.24, 9.64, 3.28], [6.6, 4.35, 3.35], [6.66, 7.68, 4.28], [9.21, 1.63, 4.67], [9.31, 4.95, 5.56], [5.74, 11.22, 5.59], [6.64, 3.0, 6.49], [8.41, 8.51, 6.94], [8.46, 11.81, 7.86], [5.74, 6.55, 7.88], [5.84, 9.87, 8.76], [8.38, 3.84, 9.17], [8.44, 7.13, 10.07], [5.81, 1.89, 10.16], [5.76, 5.23, 11.06], [7.5, 10.68, 11.52], [8.42, 2.56, 12.23], [4.84, 8.84, 12.36], [7.43, 6.16, 13.72], [4.55, 11.93, 13.74], [5.03, 4.24, 15.05], [4.69, 7.48, 15.17], [7.01, 13.45, 15.2], [6.98, 10.03, 15.5], [4.28, 12.97, 17.07], [7.64, 6.51, 17.22], [7.69, 3.44, 18.07], [5.12, 9.37, 18.29], [7.71, 11.28, 19.23], [5.01, 6.01, 19.24], [7.66, 7.98, 20.25], [5.09, 14.03, 20.7], [4.99, 10.7, 21.46], [8.61, 4.46, 21.65], [7.66, 12.66, 22.4], [5.91, 7.18, 22.88], [8.58, 9.16, 23.86], [5.87, 3.88, 23.88], [8.46, 5.79, 24.8], [5.93, 11.72, 25.06], [5.95, 8.65, 25.92], [8.49, 13.72, 26.02], [-0.09, 10.61, 1.64], [2.24, 5.28, 1.76], [4.81, 4.45, 2.22], [2.39, 10.5, 2.25], [1.31, 2.59, 2.34], [-0.06, 8.01, 2.51], [2.6, 7.99, 2.52], [3.93, 1.78, 2.61], [2.12, 0.67, 4.03], [0.08, 5.99, 4.12], [2.74, 5.9, 4.16], [3.97, 11.34, 4.42], [0.46, 9.5, 4.49], [2.58, 3.42, 4.79], [-0.08, 3.33, 4.82], [3.12, 8.7, 4.9], [1.34, 7.48, 6.3], [0.06, 1.3, 6.39], [2.72, 1.24, 6.43], [3.98, 6.67, 6.69], [0.48, 4.83, 6.8], [1.74, 10.28, 7.05], [-0.9, 10.2, 7.1], [3.12, 4.03, 7.16], [1.32, 2.82, 8.55], [-0.76, 8.17, 8.67], [1.88, 8.1, 8.69], [3.97, 2.0, 9.03], [-0.35, 11.69, 9.07], [1.72, 5.62, 9.36], [4.37, 5.52, 9.36], [2.32, 10.87, 9.44], [0.52, 9.74, 10.88], [1.84, 3.49, 10.92], [4.5, 3.51, 10.97], [3.14, 8.92, 11.12], [1.17, 12.54, 11.3], [-0.35, 7.02, 11.3], [2.25, 6.22, 11.78], [3.68, 12.47, 11.81], [0.64, 4.9, 13.26], [3.53, 10.3, 13.18], [0.86, 10.6, 13.48], [1.63, 1.94, 13.47], [3.61, 7.64, 13.54], [3.47, 5.66, 15.23], [0.8, 8.07, 13.86], [4.04, 2.78, 13.9], [2.99, 11.69, 15.42], [0.78, 6.1, 15.6], [0.29, 11.97, 15.7], [2.68, 8.18, 15.88], [1.13, 3.06, 16.12], [-0.06, 9.22, 16.2], [3.86, 3.06, 16.38], [1.68, 10.29, 17.58], [3.61, 5.12, 17.9], [2.35, 12.96, 17.99], [1.11, 5.07, 18.05], [-1.04, 11.19, 18.09], [3.82, 7.65, 18.35], [1.14, 7.6, 18.44], [0.62, 2.35, 18.62], [3.66, 9.68, 19.98], [1.01, 9.78, 20.01], [2.48, 3.45, 20.04], [-0.22, 4.32, 20.44], [3.27, 6.18, 20.49], [1.15, 12.24, 20.65], [-1.52, 12.34, 20.68], [0.63, 6.97, 20.85], [2.38, 8.2, 22.23], [-0.77, 2.81, 22.38], [1.86, 2.93, 22.41], [-0.28, 8.96, 22.54], [3.23, 10.83, 22.63], [0.53, 11.72, 23.02], [2.0, 5.39, 23.07], [-0.66, 5.48, 23.08], [2.39, 12.82, 24.44], [1.87, 7.56, 24.63], [-0.82, 7.51, 24.68], [-1.27, 3.95, 24.98], [1.91, 10.08, 25.04], [-0.18, 13.72, 25.05], [-0.57, 10.06, 25.06], [1.34, 4.86, 25.5], [5.21, 10.61, 1.64], [7.54, 5.28, 1.76], [10.1, 4.45, 2.22], [7.69, 10.5, 2.25], [6.61, 2.59, 2.34], [5.23, 8.0, 2.51], [7.9, 7.99, 2.53], [9.22, 1.79, 2.6], [7.42, 0.67, 4.03], [5.38, 5.99, 4.12], [8.03, 5.9, 4.16], [9.26, 11.34, 4.42], [5.75, 9.49, 4.49], [7.88, 3.42, 4.79], [5.22, 3.33, 4.82], [8.41, 8.7, 4.91], [6.63, 7.48, 6.3], [5.35, 1.31, 6.4], [8.01, 1.24, 6.42], [9.28, 6.68, 6.7], [5.77, 4.82, 6.79], [7.04, 10.28, 7.04], [4.39, 10.19, 7.08], [8.41, 4.04, 7.17], [6.62, 2.81, 8.56], [4.53, 8.17, 8.66], [7.17, 8.08, 8.68], [9.28, 2.01, 8.99], [4.93, 11.68, 9.05], [7.01, 5.61, 9.32], [9.68, 5.52, 9.36], [7.64, 10.83, 9.44], [5.83, 9.71, 10.84], [7.14, 3.53, 10.95], [9.81, 3.52, 10.98], [8.43, 8.88, 11.12], [6.46, 12.45, 11.19], [4.93, 7.06, 11.27], [7.49, 6.24, 11.71], [8.98, 12.42, 11.88], [5.68, 4.98, 13.24], [8.84, 10.24, 13.22], [6.15, 10.55, 13.42], [6.87, 1.99, 13.58], [8.92, 7.53, 13.55], [8.45, 4.32, 13.59], [6.11, 7.93, 13.81], [9.63, 2.25, 14.03], [8.31, 11.83, 15.31], [8.79, 5.84, 15.52], [6.14, 6.02, 15.62], [5.6, 11.97, 15.64], [7.97, 8.31, 15.94], [6.44, 3.06, 16.15], [5.22, 9.15, 16.16], [9.12, 3.09, 16.36], [6.92, 10.35, 17.56], [8.89, 5.1, 18.02], [7.64, 12.96, 18.03], [6.4, 5.08, 18.05], [4.28, 11.22, 18.08], [9.13, 7.64, 18.35], [6.42, 7.61, 18.45], [5.93, 2.34, 18.63], [8.95, 9.67, 19.99], [6.3, 9.78, 20.0], [7.78, 3.43, 20.07], [5.06, 4.32, 20.42], [8.57, 6.19, 20.52], [6.44, 12.24, 20.66], [3.78, 12.35, 20.68], [5.91, 6.95, 20.85], [7.66, 8.21, 22.24], [4.52, 2.81, 22.37], [7.15, 2.93, 22.42], [5.02, 8.97, 22.54], [8.52, 10.83, 22.63], [5.83, 11.72, 23.02], [7.29, 5.39, 23.07], [4.64, 5.48, 23.07], [7.69, 12.82, 24.44], [7.17, 7.56, 24.63], [4.48, 7.51, 24.68], [4.02, 3.95, 24.98], [7.2, 10.08, 25.04], [5.11, 13.72, 25.05], [4.72, 10.05, 25.06], [6.64, 4.86, 25.5]], "top_of_the_easiest_route_A": [[1.26, 5.2, 27.6], [0.44, 13.31, 27.83], [3.58, 7.65, 27.88], [-1.82, 10.93, 28.23], [2.91, 14.78, 29.3], [0.85, 9.02, 29.33], [6.56, 5.2, 27.6], [5.74, 13.31, 27.83], [8.88, 7.65, 27.88], [3.48, 10.93, 28.23], [8.2, 14.78, 29.3], [6.14, 9.02, 29.33], [3.61, 0.96, 0.06], [0.95, 1.27, 0.22], [4.02, 6.54, 0.29], [-0.8, 12.08, 26.71], [3.03, 6.0, 26.89], [1.89, 12.15, 26.93], [0.27, 6.89, 27.14], [1.88, 14.74, 27.4], [2.12, 9.15, 27.52], [-0.56, 9.35, 27.58], [0.02, 3.46, 27.64], [-1.38, 12.91, 29.04], [2.14, 7.18, 29.25], [-0.1, 10.9, 29.46], [-0.64, 7.63, 29.53], [1.34, 13.28, 29.56], [8.91, 0.96, 0.06], [6.24, 1.27, 0.22], [9.32, 6.54, 0.29], [4.5, 12.08, 26.71], [8.33, 6.0, 26.89], [7.19, 12.15, 26.93], [5.56, 6.89, 27.14], [7.17, 14.74, 27.4], [7.42, 9.15, 27.52], [4.74, 9.35, 27.58], [5.32, 3.46, 27.64], [3.92, 12.91, 29.04], [7.44, 7.18, 29.25], [5.2, 10.9, 29.46], [4.65, 7.63, 29.53], [6.63, 13.28, 29.56], [4.91, 2.7, 1.09], [1.31, 8.99, 1.24], [2.25, 0.79, 1.92], [3.96, 6.29, 2.4], [3.94, 9.65, 3.27], [1.3, 4.36, 3.34], [1.35, 7.69, 4.28], [3.89, 1.64, 4.67], [4.0, 4.97, 5.54], [0.43, 11.24, 5.6], [1.32, 3.01, 6.48], [3.09, 8.52, 6.95], [3.13, 11.83, 7.84], [0.42, 6.58, 7.88], [0.51, 9.91, 8.83], [3.04, 3.91, 9.13], [3.15, 7.2, 10.11], [0.47, 1.85, 10.11], [0.5, 5.26, 11.06], [2.22, 10.75, 11.6], [3.05, 2.47, 12.07], [-0.5, 8.81, 12.38], [2.06, 6.32, 13.78], [-0.56, 11.86, 13.65], [-0.41, 4.24, 14.97], [-0.65, 7.54, 15.23], [1.64, 13.58, 15.06], [1.76, 10.06, 15.58], [-0.98, 12.94, 17.05], [2.37, 6.48, 17.16], [2.44, 3.42, 18.06], [-0.14, 9.35, 18.31], [2.46, 11.27, 19.27], [-0.25, 5.98, 19.23], [2.39, 7.96, 20.23], [-0.19, 14.02, 20.7], [-0.29, 10.69, 21.47], [3.33, 4.45, 21.64], [2.38, 12.65, 22.4], [0.63, 7.17, 22.87], [3.29, 9.15, 23.85], [0.59, 3.87, 23.87], [3.17, 5.78, 24.8], [0.64, 11.71, 25.06], [0.66, 8.65, 25.9], [3.2, 13.72, 26.01], [10.2, 2.7, 1.08], [6.6, 8.99, 1.24], [7.54, 0.79, 1.91], [9.26, 6.29, 2.41], [9.24, 9.65, 3.28], [6.6, 4.36, 3.34], [6.65, 7.69, 4.28], [9.19, 1.64, 4.67], [9.3, 4.97, 5.55], [5.72, 11.24, 5.59], [6.61, 3.01, 6.47], [8.39, 8.52, 6.95], [8.43, 11.81, 7.84], [5.72, 6.56, 7.88], [5.82, 9.88, 8.76], [8.35, 3.86, 9.14], [8.43, 7.15, 10.09], [5.66, 1.96, 10.11], [5.75, 5.26, 11.08], [7.47, 10.7, 11.52], [8.57, 2.66, 12.21], [4.85, 8.85, 12.39], [7.4, 6.18, 13.74], [4.55, 11.92, 13.79], [5.1, 4.11, 14.91], [4.68, 7.45, 15.18], [7.0, 13.5, 15.16], [7.03, 10.04, 15.52], [4.24, 12.93, 17.06], [7.66, 6.48, 17.2], [7.73, 3.4, 18.08], [5.15, 9.35, 18.28], [7.75, 11.29, 19.22], [5.04, 5.99, 19.24], [7.69, 7.96, 20.23], [5.11, 14.02, 20.67], [5.02, 10.69, 21.46], [8.62, 4.45, 21.65], [7.67, 12.65, 22.39], [5.92, 7.17, 22.87], [8.58, 9.15, 23.86], [5.89, 3.87, 23.88], [8.47, 5.78, 24.8], [5.94, 11.72, 25.05], [5.95, 8.65, 25.91], [8.49, 13.72, 26.01], [-0.1, 10.62, 1.64], [2.24, 5.28, 1.76], [4.8, 4.45, 2.22], [2.38, 10.51, 2.25], [1.3, 2.6, 2.34], [-0.06, 8.02, 2.52], [2.6, 8.0, 2.53], [3.92, 1.79, 2.61], [2.11, 0.67, 4.03], [0.08, 6.0, 4.12], [2.73, 5.91, 4.16], [3.96, 11.36, 4.41], [0.44, 9.5, 4.52], [2.57, 3.43, 4.78], [-0.09, 3.35, 4.82], [3.1, 8.73, 4.91], [1.32, 7.5, 6.31], [0.03, 1.32, 6.39], [2.7, 1.25, 6.44], [3.97, 6.7, 6.68], [0.46, 4.85, 6.79], [1.72, 10.31, 7.11], [-0.91, 10.23, 7.13], [3.1, 4.07, 7.15], [1.32, 2.83, 8.53], [-0.78, 8.2, 8.67], [1.86, 8.15, 8.72], [3.96, 2.06, 8.99], [-0.39, 11.73, 9.15], [1.71, 5.66, 9.33], [4.35, 5.57, 9.34], [2.24, 11.03, 9.55], [0.48, 9.84, 10.93], [1.8, 3.51, 10.89], [4.46, 3.58, 10.92], [3.11, 8.93, 11.16], [1.18, 12.54, 12.38], [-0.33, 7.08, 11.24], [2.28, 6.15, 11.76], [3.68, 12.48, 11.72], [0.47, 4.89, 13.23], [3.51, 10.3, 13.22], [0.81, 10.32, 13.57], [1.65, 1.75, 13.42], [3.6, 7.61, 13.53], [3.48, 5.74, 15.33], [0.77, 7.83, 13.76], [3.43, 3.41, 13.84], [2.97, 11.84, 15.39], [0.8, 6.02, 15.61], [0.41, 11.97, 15.61], [2.7, 8.24, 15.9], [1.1, 3.09, 16.07], [-0.01, 9.16, 16.19], [3.94, 3.02, 16.31], [1.66, 10.34, 17.61], [3.65, 5.08, 17.93], [2.44, 12.99, 18.15], [1.16, 5.06, 18.05], [-1.03, 11.16, 18.02], [3.85, 7.62, 18.34], [1.16, 7.59, 18.44], [0.68, 2.32, 18.59], [3.69, 9.65, 19.98], [1.02, 9.76, 20.02], [2.5, 3.43, 20.04], [-0.21, 4.3, 20.41], [3.29, 6.17, 20.5], [1.17, 12.22, 20.68], [-1.5, 12.32, 20.68], [0.64, 6.94, 20.84], [2.39, 8.19, 22.23], [-0.76, 2.8, 22.37], [1.87, 2.92, 22.4], [-0.26, 8.95, 22.54], [3.24, 10.82, 22.62], [0.54, 11.71, 23.03], [2.01, 5.38, 23.07], [-0.64, 5.47, 23.08], [2.4, 12.81, 24.45], [1.88, 7.55, 24.63], [-0.82, 7.51, 24.69], [-1.27, 3.94, 24.98], [1.91, 10.07, 25.04], [-0.17, 13.71, 25.06], [-0.57, 10.05, 25.06], [1.35, 4.85, 25.5], [5.2, 10.62, 1.64], [7.53, 5.28, 1.76], [10.1, 4.45, 2.22], [7.68, 10.51, 2.26], [6.6, 2.6, 2.34], [5.23, 8.01, 2.51], [7.9, 8.0, 2.53], [9.22, 1.8, 2.6], [7.4, 0.67, 4.03], [5.37, 6.0, 4.12], [8.02, 5.91, 4.16], [9.25, 11.35, 4.43], [5.74, 9.5, 4.5], [7.86, 3.43, 4.78], [5.21, 3.34, 4.82], [8.4, 8.72, 4.91], [6.62, 7.49, 6.3], [5.33, 1.32, 6.41], [7.99, 1.25, 6.43], [9.26, 6.7, 6.69], [5.75, 4.84, 6.78], [7.02, 10.29, 7.04], [4.36, 10.21, 7.08], [8.38, 4.05, 7.16], [6.58, 2.84, 8.54], [4.5, 8.19, 8.66], [7.15, 8.09, 8.68], [9.24, 2.04, 8.98], [4.91, 11.68, 9.02], [6.99, 5.6, 9.33], [9.66, 5.53, 9.34], [7.63, 10.83, 9.43], [5.79, 9.73, 10.84], [7.12, 3.36, 10.94], [9.81, 3.57, 10.92], [8.39, 8.87, 11.14], [6.47, 12.48, 11.11], [4.96, 7.1, 11.23], [7.58, 6.1, 11.72], [8.97, 12.54, 11.86], [5.63, 5.09, 13.16], [8.82, 10.31, 13.15], [6.12, 10.48, 13.4], [5.89, 2.39, 14.06], [8.88, 7.57, 13.55], [8.16, 4.02, 13.8], [6.12, 7.86, 13.77], [9.72, 2.28, 13.96], [8.33, 11.9, 15.26], [8.81, 5.8, 15.45], [6.16, 5.96, 15.59], [5.61, 11.98, 15.64], [8.0, 8.3, 15.92], [6.54, 3.08, 16.32], [5.28, 9.12, 16.14], [9.1, 3.01, 16.33], [6.95, 10.36, 17.55], [8.95, 5.07, 17.96], [7.71, 12.97, 18.03], [6.46, 5.08, 18.11], [4.27, 11.16, 18.04], [9.15, 7.62, 18.34], [6.46, 7.61, 18.44], [5.95, 2.28, 18.65], [8.98, 9.66, 19.97], [6.32, 9.78, 19.98], [7.76, 3.44, 20.09], [5.07, 4.31, 20.43], [8.6, 6.18, 20.51], [6.47, 12.23, 20.65], [3.81, 12.33, 20.69], [5.94, 6.95, 20.84], [7.68, 8.2, 22.23], [4.53, 2.8, 22.38], [7.17, 2.91, 22.44], [5.04, 8.96, 22.54], [8.53, 10.82, 22.63], [5.84, 11.71, 23.02], [7.31, 5.39, 23.07], [4.65, 5.47, 23.07], [7.69, 12.82, 24.44], [7.17, 7.55, 24.63], [4.48, 7.51, 24.68], [4.03, 3.94, 24.98], [7.21, 10.07, 25.04], [5.12, 13.71, 25.06], [4.72, 10.05, 25.06], [6.64, 4.86, 25.5]]}, "notes_on_the_results": {"doubts": ["For the O vacancy, at the boundary: the two grains differ in potential, which draws its charge to one side, and which a real boundary's space charge would partly screen."]}, "run_times": ["search for forms and paths on the learned potential PET-MAD (311 atoms): 5,939 s on 16 vCPUs (AMD EPYC).", "r²SCAN relaxations of forms, paths and saddles in the DFT code, 35 runs (311 atoms): 87 to 4,972 s each on 32 vCPUs (AMD EPYC, Intel Xeon).", "search for forms and paths on the learned potential PET-MAD, 7 runs (239 to 311 atoms): 2 to 986 s each on 8 vCPUs (AMD EPYC).", "r²SCAN single point, with a search for lower electronic states, in the DFT code, 20 runs (240 to 312 atoms): 27 to 55 s each on one H100.", "r²SCAN single point, with a search for lower electronic states, in the DFT code (311 atoms): 2,099 s on 32 vCPUs (Intel Xeon).", "HSE06 stresses of the perfect crystal, for its lattice, in the DFT code (12 atoms): 42 s on 16 vCPUs (AMD EPYC).", "HSE06 single point, with a search for lower electronic states, in the DFT code, 3 runs (311 atoms): 139 to 149 s each on one H100.", "r²SCAN electronic permittivity of the perfect crystal (12 atoms): 29 s on 16 vCPUs (AMD EPYC).", "DD-PBE0 stresses of the perfect crystal, for its lattice, in the DFT code (12 atoms): 34 s on 16 vCPUs (AMD EPYC).", "DD-PBE0 single point, with a search for lower electronic states, in the DFT code, 3 runs (311 atoms): 169 to 174 s each on one H100.", "PBEsol stresses of the perfect crystal, for its lattice, in the DFT code (12 atoms): 10 s on 16 vCPUs (AMD EPYC).", "PBEsol single point, with a search for lower electronic states, in the DFT code, 3 runs (311 atoms): 24 to 37 s each on one H100.", "HSE06 single point, with a search for lower electronic states, in the DFT code, 4 runs (239 to 312 atoms): 76 to 133 s each on one H200.", "DD-PBE0 single point, with a search for lower electronic states, in the DFT code, 4 runs (239 to 312 atoms): 85 to 162 s each on one H200.", "PBEsol single point, with a search for lower electronic states, in the DFT code, 2 runs (240 to 312 atoms): 21 to 25 s each on one H200.", "r²SCAN band edges of the perfect crystal (12 atoms): 5 s on 16 vCPUs (AMD EPYC).", "HSE06 band edges of the perfect crystal (12 atoms): 14 s on 16 vCPUs (AMD EPYC).", "DD-PBE0 band edges of the perfect crystal (12 atoms): 16 s on 16 vCPUs (AMD EPYC).", "PBEsol band edges of the perfect crystal (12 atoms): 4 s on 16 vCPUs (AMD EPYC).", "r²SCAN relaxations of forms, paths and saddles in the DFT code, 3 runs (239 atoms): 164 to 711 s each on 16 vCPUs (AMD EPYC).", "r²SCAN single point, with a search for lower electronic states, in the DFT code, 3 runs (239 atoms): 529 to 610 s each on 16 vCPUs (AMD EPYC).", "PBEsol single point, with a search for lower electronic states, in the DFT code, 2 runs (239 atoms): 308 to 319 s each on 16 vCPUs (AMD EPYC)."]}